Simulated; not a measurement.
{"capacitor": "A film of wurtzite Al₀.₆₇Sc₀.₃₃N (0001), 8 cation planes thick, at the polar bulk's lattice, between Mo(110) electrodes, polarised upwards, with one N vacancy in the layer of cation plane 4", "model": "It's a periodic stack at 0 K, which starts as one domain with abrupt, coherent interfaces, though the search may move their outermost anions. One slab of the electrode joins the film's top to the next image's bottom, which shorts the capacitor. The cell's area is 82.9 Å², each plane has 9 of the film's cations, and the electrodes are strained onto it. The alloy is one ordered arrangement, with the same composition in every layer, and its rarer cations in zigzag chains of neighbours across the film, so its gap can differ from a random alloy's. Unless a change is named, the film starts stoichiometric, in whole bilayers. Polarisation is counted from the flat, layered form's, so it points to the metal-polar face.", "method": "Plane-wave PAW DFT in VASP 6.6.1 at 520 eV, with 3 irreducible k-points, Gaussian smearing of 0.15 eV and no spin. For each face the learned potential PET-MAD proposed structures, from a basin-hopping search of the registry and the outermost atoms' places, at one orientation of the electrode. Where it found several low ones, they were ranked by three DFT steps each, in a film of 6 cation planes whose middle was held as in the bulk. The whole stack's atoms and its third cell vector were then relaxed in r²SCAN+rVV10, with PET-MAD proposing the steps. Every other method is a single point on that structure. In that relaxed stack PET-MAD tried 9 anions to take. After three DFT steps its best starts had 0.00 eV, 0.00 eV and 0.01 eV (from the unrelaxed site) over the one that was relaxed in r²SCAN+rVV10, as a neutral cell. The defect repeats every 83 Å² (1.2×10¹⁴ cm⁻²), with its nearest image 5.6 Å away. A defect can trade electrons with the electrodes, and a charged one is then a sheet of charge, which can cost more than a dilute one would. The N goes to N₂ at 0 K, with no zero-point energy or correction of the molecule's binding. Where atoms took each other's sites, the defect is given where it ended. The emptied site is carried with the cation planes beside it. The bands' shifts are those of the electrostatic potential at the cations. A barrier is the distance from the Fermi level to the film's band edge, extrapolated to its outermost cations along the straight line of the electrostatic potential at its middle's atoms, whose slope is the field. In a polar (001) fluorite that line is fitted with a tail from each face, which falls to 31% a plane, so its field is the one that the middle would have without the faces' distortions. r²SCAN+rVV10's edges are those of a crystal that repeats the film's middle, on a Γ-centred mesh and without spin–orbit coupling. A layer's offset is null where it lacks a fifth or more of the bulk's anions.", "known_errors": "These energies have no measured values to be checked against. Faces of nearly the same energy can have very different barriers, and the search can miss a lower one. Between HfO₂, Hf₀.₅Zr₀.₅O₂ and ZrO₂ on one electrode, beyond the usual shift between those films, 30% of the barriers differed by over 0.25 eV (14% of their mean), and the worst by 2.5 eV, which can reverse the change on switching. So such a difference may come from the face that was found, and not from the film or electrode.", "numerical_checks": "The relaxation took 5 DFT points, and left a largest force of 0.022 eV/Å. A single point with spin ended with no moment over 0.05 µB.", "the_film's_bulk": {"lattice": "stress-free", "atoms_in_its_cell": 12, "that_cell's_r²SCAN+rVV10_edges_A": [5.636, 5.657, 4.96], "angles_deg": [90.0, 90.0, 119.9], "gaps_eV": {"r²SCAN+rVV10": 3.28, "PBEsol": 2.8, "LDA": 2.75, "RPBE": 2.94, "TASK": 3.93, "HSE06": 4.2}, "the_polar_phase's_r²SCAN+rVV10_polarisation_across_the_film_uC_per_cm2": 106.3, "its_PBEsol_optical_permittivity": 5.7}, "the_electrodes": {"crystal": "bcc Mo", "face": "Mo(110)", "r²SCAN+rVV10_bulk_a_b_c_A": [3.14, 3.14, 3.14], "principal_strains_to_fit_the_film_percent": [3.6, -4.3], "atomic_planes": 5, "atoms_in_its_first_plane": {"Mo": 12}}, "energy_to_make_it_eV": {"r²SCAN+rVV10": 4.77, "PBEsol": 4.29, "LDA": 4.76, "RPBE": 3.66, "the_methods_agree_in_sign": "yes", "PBEsol_on_a_finer_k-mesh": 4.3}, "without_the_defect": {"outcome": "It stays polar, with 103% of the bulk's polarisation across its middle.", "r²SCAN+rVV10_barriers_at_the_bottom_and_top_eV": {"for_electrons": [1.06, 1.43], "for_holes": [2.29, 1.92]}, "r²SCAN+rVV10_upward_field_MV_per_cm": 2.1}, "r²SCAN+rVV10_surroundings": {"the_emptied_site": {"height_above_the_bottom_cation_plane_A": 7.03, "its_nearest_atoms_before_A": "Al 1.91; Al 1.91; Sc 2.11; Sc 2.17; Sc 2.86", "and_after_A": "Al 1.93; Al 1.93; Sc 2.08; Sc 2.45; Sc 2.94"}, "electrons_that_the_electrode's_own_atoms_gain_at_the_bottom_and_top_by_Bader": [0.24, 0.03], "cation_planes_from_the_bottom": {"height_A": [0.0, 2.46, 4.92, 7.45, 9.96, 12.46, 14.96, 17.48], "cations'_offset_above_their_layer's_anions_A": [0.5, 0.47, 0.46, 0.51, 0.54, 0.54, 0.54, 0.57], "that_offset_in_the_bulk_A": [0.5, 0.5, 0.5, 0.5, 0.5, 0.5, 0.5, 0.5], "states_at_the_Fermi_level_per_eV_and_cation": [0.047, 0.0068, 0.0013, 0.00026, 0.00031, 0.0014, 0.012, 0.057], "cations'_mean_Bader_charge_e": [2.18, 2.23, 2.22, 2.06, 2.22, 2.22, 2.22, 2.02], "that_offset_without_the_defect_A": [0.54, 0.51, 0.52, 0.52, 0.52, 0.52, 0.52, 0.55], "the_defect's_shift_of_the_bands_against_the_Fermi_level_eV": [-0.06, -0.21, -0.31, -0.54, -0.34, -0.24, -0.13, -0.04]}}, "r²SCAN+rVV10_structure": {"formula": "Sc24N71Al48Mo60", "cell_A": [[5.636, 0.0, 0.0], [-2.818, 14.715, 0.0], [-2.057, -0.357, 31.457]], "only_these_atoms_are_printed": "those within 4.5 Å of the defect", "the_emptied_site_x_y_z_A": [2.62, 14.69, 7.03], "atoms_x_y_z_A": "N 1.75 12.88 4.37; N 4.50 1.78 4.39; N 1.68 3.05 4.40; N -0.85 14.67 4.55; Sc 2.70 14.70 4.58; Al -0.02 13.01 4.97; Al 2.74 1.63 4.99; Al 2.81 11.46 4.99; Al -0.08 3.19 5.01; N 0.05 12.93 6.86; N 2.83 1.71 6.87; N 2.87 11.61 6.87; N 0.02 3.05 6.89; Sc -0.96 14.67 7.36; Al -0.99 11.46 7.48; Al 1.80 13.00 7.49; Al 1.80 3.18 7.50; Al 4.59 1.65 7.50; N 4.54 1.72 9.36; N -1.07 11.57 9.36; N 1.75 12.93 9.36; N 1.73 3.07 9.37; N -0.88 14.68 9.47; Sc 2.71 14.69 9.97; Al -0.05 13.02 9.97; Al 2.78 11.47 9.97; Al -0.05 3.18 9.98; Al 2.75 1.62 9.98"}, "run_times": ["r²SCAN+rVV10 relaxation of the film's bulk crystal in VASP (12 atoms): 1,844 s on 32 vCPUs (AMD EPYC).", "r²SCAN+rVV10, PBEsol, LDA, RPBE, TASK band edges of the film's bulk crystal in VASP (12 atoms): 82 s on 32 vCPUs (Intel Xeon).", "HSE06 band edges of the film's bulk crystal in VASP (12 atoms): 927 s on 32 vCPUs (AMD EPYC).", "r²SCAN+rVV10 Berry phases and PBEsol optical permittivity of the film's bulk crystal in VASP (12 atoms): 672 s on 32 vCPUs (AMD EPYC).", "r²SCAN+rVV10 relaxation of an electrode's bulk crystal in VASP (2 atoms): 164 s on 16 vCPUs (AMD EPYC).", "r²SCAN+rVV10 relaxation and single points of a molecule in VASP (2 atoms): 178 s on 16 vCPUs (AMD EPYC).", "search for an interface's structure with the learned potential PET-MAD, 2 runs (132 atoms): 606 to 781 s each on 32 vCPUs (AMD EPYC).", "first relaxation of a capacitor with the learned potential PET-MAD, 8 runs (168 to 204 atoms): 15 to 27 s each on 8 vCPUs (AMD EPYC).", "r²SCAN+rVV10 relaxation of a capacitor in VASP, with steps from PET-MAD, 13 runs (168 to 204 atoms): 2,170 to 6,116 s each on 32 vCPUs (AMD EPYC, Intel Xeon).", "search for a defect's site with the learned potential PET-MAD (204 atoms): 52 s on 32 vCPUs (AMD EPYC).", "r²SCAN+rVV10 single point of a capacitor in VASP, with Bader charges by critic2, 2 runs (203 to 204 atoms): 1,691 to 1,980 s each on 32 vCPUs (AMD EPYC, Intel Xeon).", "PBEsol, LDA, RPBE single points of a capacitor in VASP, 2 runs (203 to 204 atoms): 1,740 to 2,003 s each on 32 vCPUs (Intel Xeon).", "PBEsol single point of a capacitor in VASP, 2 runs (203 to 204 atoms): 940 to 1,101 s each on 32 vCPUs (AMD EPYC, Intel Xeon).", "r²SCAN+rVV10 single point of a capacitor with spin in VASP, 2 runs (203 to 204 atoms): 2,960 to 3,656 s each on 32 vCPUs (Intel Xeon).", "TASK single point of a capacitor in VASP (204 atoms): 3,376 s on 32 vCPUs (AMD EPYC).", "r²SCAN+rVV10 band edges and Berry phase of a crystal that repeats the film's middle in VASP (12 atoms): 150 s on 32 vCPUs (AMD EPYC)."]}